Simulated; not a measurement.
{"film": "amorphous In–Zn oxide (In:Zn = 1:1)", "defect": "two H in an oxygen vacancy", "series": "Pairs of H in oxygen vacancies in amorphous In–Zn oxide (In:Zn = 1:1), from site to site", "method": "Plane-wave PAW DFT in our DFT code, at the one k-point (¼, ¼, ¼) and at the film's own fixed lattice. r²SCAN found the structures, with the middle of a smooth cutoff at 330 eV in the searches and then at 540 eV. HSE06, DD-PBE0 and HISS are single points at those structures, at 510 eV. DD-PBE0 has 1/ε∞ = 0.248 of exact exchange, by the film's calculated ε∞, and HISS is a double range-separated hybrid. An even number of electrons was relaxed without spin, and then tested for a lower magnetic state in r²SCAN, but in the hybrids only at saddles with a narrow gap. \"HSE06, relaxed\" is no single point, but has each structure converged again in HSE06. At each charge DFT relaxed starting structures about the site, and for a full shell that stayed there a learned potential proposed more. The lowest form at the site was taken, which needn't be the lowest in the cell. Where hops were searched, it then settled, step by step, into any lower minimum that it reaches with its electrons kept, either over less than 0.2 eV or, if that minimum is no hop away, by a way no higher than its lowest hop. Values are for the settled form unless they say otherwise. At charge 0 only forms with both H on metals were searched, and others may lie lower. At +2, which was searched less widely, the pair is H₂, or one H on metal with a hydroxyl near it. A hop moves an O or H by over 1.5 Å to another site, or changes what an H is bonded to. It keeps any trapped electrons at every minimum and saddle on its way, and in r²SCAN has a barrier back of at least 0.15 eV. Its barrier is r²SCAN's highest saddle over the start, with no zero-point energy or correction for images. Where it has several, those within 0.1 eV of that one were tested too, and some lower ones, as where its prefactor is large. Its rate adds the waiting time over any of them that lengthens the wait by a quarter or more in some method. An untested one may still be the slowest. A rate is along that one way, and counts no time in any minimum but the start. A hop's end may fall further. A single hop may be undone, so these aren't the activation energies of diffusion. Climbing-image nudged elastic bands (NEBs) ran towards the likeliest neighbouring minima. A saddle was sought at each hump, and any that converged was relaxed down both sides, until saddles, or NEBs with no hump, joined the two ends, or a few rounds had run. The lowest hops found are given, with each sort of end in turn. Rates are from harmonic transition-state theory with quantum modes and no thermal expansion, times Skodje and Truhlar's tunnelling factor for a parabolic barrier. A prefactor is one saddle's rate divided by exp(−barrier/kT), so it includes the zero-point energy, which the barrier leaves out. Every method's rate has r²SCAN's prefactor, in which any other mode within 15 cm⁻¹ of zero counts as 15. The modes are the whole cell's, at the lower cutoff. Structures and charges are r²SCAN's. In, Ga and Zn count as bonded to O within 2.65, 2.35 and 2.5 Å, and to H within 2.45, 2.2 and 2.25. A bond to O is broken or made if it passes that by 0.15 Å on both sides. Coordinates are in Å from the O, the vacant site, the H or the middle of two H.", "film's_making": "The film is modelled by 7 cubic, periodic and stoichiometric cells of 162 atoms, with no surface and no hydrogen of their own. A learned potential cooled each from a melt, at 10 K/ps from 1,900 to 700 K, at no pressure. 5 more of this film's cells were dropped for beginning to crystallise. r²SCAN relaxed the cells to zero pressure, though a cube keeps a shear stress of about 1 GPa, and aged them: it put a vacancy (neutral, and +2) or a proton at each O, or a hydride beside each metal atom, relaxed, undid that and relaxed again, and kept any form that was over 0.04 eV lower with no O–O or metal–metal bond. A wider search can still find lower ones. A sputtered or ALD film isn't made so, and its structure may differ.", "known_errors": "At 34 sites r²SCAN's search was repeated with twice the effort and another seed. Of their 50 lowest barriers, 37 stayed within 0.05 eV. The rest moved by a median of 24%, and three several-fold, mostly as the defect began in another form. At the full cutoff and with opposite finite differences, 12 hops' r²SCAN prefactors moved by 0.08 of a decade (root mean square; 20%), but the harmonic approximation itself wasn't tested. Converged again in cells eight times as large, in r²SCAN at the lower cutoff, 61 barriers moved by 0.10 eV (root mean square; 12% of their mean), and most where the defect rearranges the film widely. Nine more had saddles whose filled level lay over r²SCAN's conduction edge or within 0.3 eV of it, and at least four of those ionised. Even with their electrons kept at the defect, the nine fell by 25% on average (17% in HSE06 at those structures), and two by over 75%. At the same structures, 31 r²SCAN barriers differed in VASP by 0.05 eV (root mean square; 6%). Against the RPA at the same structures, 36 barriers of defects with H were on average 12% lower in r²SCAN, and 7 to 8% in HSE06 and DD-PBE0, while HISS's scattered by 12%. For 24 of bare vacancies, the root mean square difference was 5% in HSE06 and DD-PBE0, 10% in r²SCAN and 14% in HISS.", "lab_check": "We found no measured barrier or rate that is known to be this defect's, so these values are unchecked. Models of films' anneals and transistors' drift that were built on like calculations have missed their tests against measurements.", "cell": {"atoms": "In36 Zn36 O90", "side_Å": 12.68, "film's_density_g/cm³": 6.32}, "site": "cell 3, site 139 (In3Zn), an O that was chosen at random, apart from its cell's others", "charges": [{"charge": "0", "start": {"vacant_O_site_in_the_perfect_film": {"its_metals_(and_how_many_O_each_has)": "Zn at 1.97 Å (4 O), In at 2.17 Å (6 O), In at 2.17 Å (6 O), In at 2.22 Å (5 O)", "Bader_charge_e": -1.3, "electron's_potential_energy_over_the_mean_at_O_eV": 0.01}, "hydrogen_is": "two H on metals", "hydrogen": [{"nearest_O_Å": 2.61, "its_metals": "Zn at 1.77 Å (3 O), In at 1.86 Å (5 O)", "other_H_Å": 2.19, "Bader_charge_e": -0.49}, {"nearest_O_Å": 2.458, "its_metals": "Zn at 1.79 Å (3 O), In at 1.98 Å (5 O), In at 2.02 Å (5 O)", "other_H_Å": 2.19, "Bader_charge_e": -0.47}]}, "search": "31 relaxations at neighbouring places, 17 NEBs and 23 saddles", "ionising": "It can give electrons to the conduction band, as it becomes H₂. In r²SCAN the lowest such way found has its top 0.78 eV over the start. That is only an upper bound, and has no rate, since the band lies well over its true edge at this k-point.", "hops": [{"hop": "H moves among the metals", "saddles_on_the_way": 1, "H_moves_Å": [3.57, 1.69], "film's_change": {"furthest_move": "O by 1.20 Å", "move_over_0.5_Å": "4 O", "bonds_broken": "3 Zn–O", "bonds_made": "3 In–O and 1 Zn–O"}, "saddle": {"its_unstable_mode_moves_most": "H", "hydrogen": [{"nearest_O_Å": 2.315, "its_metals": "Zn at 1.75 Å (4 O), Zn at 1.93 Å (3 O), In at 2.37 Å (5 O)", "other_H_Å": 2.384, "Bader_charge_e": -0.49}, {"nearest_O_Å": 2.486, "its_metals": "Zn at 1.74 Å (3 O), In at 2.00 Å (5 O)", "other_H_Å": 2.384, "Bader_charge_e": -0.49}], "atoms_within_3.5_Å_of_the_moving_H_xyz": "H 0.00 0.00 0.00; Zn -1.45 -0.81 0.58; Zn 0.21 1.39 1.32; O -0.21 -2.29 -0.23; In 1.83 -1.49 0.14; H 1.86 1.26 0.79; O -0.40 2.31 -0.50; Zn 0.08 -1.40 -1.97; O -0.99 0.12 2.26; O 1.89 -0.39 -1.66; In 1.59 1.65 -1.16; O -1.02 0.04 -2.57; In -2.20 1.45 -1.38; O -3.06 0.51 0.31; Zn 0.43 -0.88 3.22; O 1.93 -1.71 2.21", "imaginary_wavenumber_cm⁻¹": 224}, "end": {"hydrogen_is": "two H on metals", "hydrogen": [{"nearest_O_Å": 2.136, "its_metals": "Zn at 1.61 Å (4 O), In at 1.82 Å (5 O)", "other_H_Å": 3.78, "Bader_charge_e": -0.4}, {"nearest_O_Å": 2.652, "its_metals": "Zn at 1.72 Å (3 O), In at 2.15 Å (5 O), In at 2.32 Å (5 O)", "other_H_Å": 3.78, "Bader_charge_e": -0.5}]}, "end_over_the_start_eV": {"r²SCAN": 0.21, "HSE06": 0.25, "DD-PBE0": 0.25, "HISS": 0.32}, "barrier_eV": {"r²SCAN": 0.56, "HSE06": 0.61, "DD-PBE0": 0.61, "HISS": 0.79, "HSE06, relaxed": 0.62}, "barrier's_range_across_methods": {"eV": 0.23, "percent_of_their_mean": 36}, "zero-point_change_eV": -0.1, "rates": {"100 °C": {"prefactor_THz": 100.0, "log10_of_the_rate_per_second": {"HSE06": 5.8, "DD-PBE0": 5.8, "HISS": 3.4, "HSE06, relaxed": 5.7}, "range_in_decades": 2.5, "H's_rate_over_D's": 1.6}, "250 °C": {"prefactor_THz": 63.0, "log10_of_the_rate_per_second": {"HSE06": 7.9, "DD-PBE0": 8.0, "HISS": 6.2, "HSE06, relaxed": 7.9}, "range_in_decades": 1.7, "H's_rate_over_D's": 1.4}, "400 °C": {"prefactor_THz": 50.0, "log10_of_the_rate_per_second": {"HSE06": 9.2, "DD-PBE0": 9.2, "HISS": 7.8, "HSE06, relaxed": 9.1}, "range_in_decades": 1.4, "H's_rate_over_D's": 1.3}}, "notes": ["At the saddle, in r²SCAN, the highest filled level lies over the conduction edge or within 0.3 eV of it, so in a larger cell the band may take its electrons.", "At the end, relaxing in HSE06 led to another structure, with a move of 0.6 Å, so that has no value."]}, {"hop": "H moves among the metals", "saddles_on_the_way": 1, "H_moves_Å": [0.73, 2.91], "film's_change": {"furthest_move": "Zn by 0.66 Å", "move_over_0.5_Å": "1 Zn, 2 In and 4 O", "bonds_broken": "3 In–O and 2 Zn–O", "bonds_made": "3 In–O and 1 Zn–O"}, "saddle": {"its_unstable_mode_moves_most": "H", "hydrogen": [{"nearest_O_Å": 2.631, "its_metals": "Zn at 1.69 Å (3 O), In at 2.22 Å (5 O), In at 2.22 Å (5 O)", "other_H_Å": 3.624, "Bader_charge_e": -0.49}, {"nearest_O_Å": 2.157, "its_metals": "In at 1.71 Å (4 O)", "other_H_Å": 3.624, "Bader_charge_e": -0.3}], "atoms_within_3.5_Å_of_the_moving_H_xyz": "H 0.00 0.00 0.00; In -0.14 0.61 1.59; O -1.58 -0.09 -1.47; O 0.56 -2.13 -0.38; O 1.14 2.24 0.70; In 2.09 -1.00 -1.29; In -1.49 -2.11 -0.82; O 1.25 0.59 -2.35; O -2.28 0.89 1.59; O 0.63 -1.08 2.66; O 2.90 -0.60 0.57; In 1.12 2.51 -1.46; In -3.15 0.51 -0.29; In -0.44 -0.30 -3.25", "imaginary_wavenumber_cm⁻¹": 30}, "end": {"hydrogen_is": "two H on metals", "hydrogen": [{"nearest_O_Å": 2.662, "its_metals": "Zn at 1.70 Å (3 O), In at 2.04 Å (5 O)", "other_H_Å": 3.952, "Bader_charge_e": -0.48}, {"nearest_O_Å": 2.345, "its_metals": "In at 1.81 Å (4 O), In at 1.95 Å (5 O)", "other_H_Å": 3.952, "Bader_charge_e": -0.41}]}, "end_over_the_start_eV": {"r²SCAN": 0.49, "HSE06": 0.37, "DD-PBE0": 0.36, "HISS": 0.22}, "barrier_eV": {"r²SCAN": 0.69, "HSE06": 0.64, "DD-PBE0": 0.64, "HISS": 0.55, "HSE06, relaxed": 0.65}, "barrier's_range_across_methods": {"eV": 0.14, "percent_of_their_mean": 22}, "zero-point_change_eV": 0.0, "rates": {"100 °C": {"prefactor_THz": 6.1, "log10_of_the_rate_per_second": {"HSE06": 4.1, "DD-PBE0": 4.2, "HISS": 5.4, "HSE06, relaxed": 4.0}, "range_in_decades": 1.4, "H's_rate_over_D's": 1.2}, "250 °C": {"prefactor_THz": 6.4, "log10_of_the_rate_per_second": {"HSE06": 6.6, "DD-PBE0": 6.7, "HISS": 7.5, "HSE06, relaxed": 6.5}, "range_in_decades": 1.0, "H's_rate_over_D's": 1.1}, "400 °C": {"prefactor_THz": 6.6, "log10_of_the_rate_per_second": {"HSE06": 8.0, "DD-PBE0": 8.0, "HISS": 8.7, "HSE06, relaxed": 8.0}, "range_in_decades": 0.8, "H's_rate_over_D's": 1.1}}, "notes": ["At the saddle, in r²SCAN, the highest filled level lies over the conduction edge or within 0.3 eV of it, so in a larger cell the band may take its electrons.", "At the end, relaxing in HSE06 led to another structure, with a move of 0.6 Å, so that has no value."]}, {"hop": "H moves among the metals", "saddles_on_the_way": 1, "H_moves_Å": [4.38, 1.73], "film's_change": {"furthest_move": "O by 1.43 Å", "move_over_0.5_Å": "3 O and 1 Zn", "bonds_broken": "4 Zn–O", "bonds_made": "2 In–O and 2 Zn–O"}, "saddle": {"its_unstable_mode_moves_most": "H", "hydrogen": [{"nearest_O_Å": 2.065, "its_metals": "In at 1.76 Å (4 O), Zn at 2.17 Å (4 O), Zn at 2.22 Å (4 O)", "other_H_Å": 2.898, "Bader_charge_e": -0.33}, {"nearest_O_Å": 2.658, "its_metals": "Zn at 1.71 Å (3 O), In at 2.08 Å (5 O), In at 2.36 Å (4 O)", "other_H_Å": 2.898, "Bader_charge_e": -0.5}], "atoms_within_3.5_Å_of_the_moving_H_xyz": "H 0.00 0.00 0.00; In 1.53 0.27 -0.82; O -1.17 -0.21 -1.69; Zn 0.08 0.81 2.01; Zn 0.72 -1.76 1.14; O 1.83 -0.05 1.41; Zn -2.12 0.88 -0.48; O -0.88 -0.96 2.14; O -1.36 1.87 1.00; H 1.27 2.58 -0.40; O 1.91 -1.46 -1.97; Zn -0.21 0.36 -3.18; Zn -0.18 3.21 0.25; O 1.53 1.29 -2.75; O 0.92 -3.37 0.01", "imaginary_wavenumber_cm⁻¹": 387}, "end": {"hydrogen_is": "two H on metals", "hydrogen": [{"nearest_O_Å": 2.441, "its_metals": "Zn at 1.55 Å (3 O), Zn at 1.97 Å (4 O), Zn at 2.19 Å (4 O)", "other_H_Å": 4.848, "Bader_charge_e": -0.4}, {"nearest_O_Å": 2.61, "its_metals": "Zn at 1.75 Å (4 O), In at 2.11 Å (5 O), In at 2.26 Å (5 O)", "other_H_Å": 4.848, "Bader_charge_e": -0.5}]}, "end_over_the_start_eV": {"r²SCAN": -0.08, "HSE06": 0.09, "DD-PBE0": 0.08, "HISS": 0.23, "HSE06, relaxed": 0.1}, "barrier_eV": {"r²SCAN": 1.13, "HSE06": 1.14, "DD-PBE0": 1.14, "HISS": 1.24, "HSE06, relaxed": 1.15}, "barrier's_range_across_methods": {"eV": 0.11, "percent_of_their_mean": 10}, "zero-point_change_eV": -0.05, "rates": {"100 °C": {"prefactor_THz": 33.0, "log10_of_the_rate_per_second": {"HSE06": -1.9, "DD-PBE0": -1.9, "HISS": -3.2, "HSE06, relaxed": -2.0}, "range_in_decades": 1.4, "H's_rate_over_D's": 1.6}, "250 °C": {"prefactor_THz": 26.0, "log10_of_the_rate_per_second": {"HSE06": 2.4, "DD-PBE0": 2.4, "HISS": 1.5, "HSE06, relaxed": 2.3}, "range_in_decades": 1.0, "H's_rate_over_D's": 1.5}, "400 °C": {"prefactor_THz": 23.0, "log10_of_the_rate_per_second": {"HSE06": 4.8, "DD-PBE0": 4.8, "HISS": 4.1, "HSE06, relaxed": 4.8}, "range_in_decades": 0.8, "H's_rate_over_D's": 1.4}}, "notes": ["At the saddle, in r²SCAN, the highest filled level lies over the conduction edge or within 0.3 eV of it, so in a larger cell the band may take its electrons."]}]}], "note_on_the_runs": "A run of rough relaxations has up to four, with the time of all and the steps of the longest.", "run_times": ["rough r²SCAN relaxations of a search, in our DFT code, 8 runs (163 atoms): 249 to 582 s each on 8 vCPUs (AMD EPYC).", "rough r²SCAN bands, with their saddles and descents, in our DFT code, 17 runs (163 atoms): 121 to 2,983 s each on 8 vCPUs (AMD EPYC).", "r²SCAN saddle search and single point, in our DFT code, 4 runs (163 atoms): 348 to 929 s each on 8 vCPUs (AMD EPYC).", "single points in HSE06, DD-PBE0, HISS, with the search for lower states, in our DFT code, 6 runs (163 atoms): 35 to 90 s each on one H200.", "HSE06 saddle search and single point, in our DFT code, 3 runs (163 atoms): 25 to 40 s each on one H200.", "r²SCAN relaxation and single point, in our DFT code, 3 runs (163 atoms): 249 to 281 s each on 8 vCPUs (AMD EPYC).", "HSE06 relaxation and single point, in our DFT code, 3 runs (163 atoms): 20 to 21 s each on one H200.", "the whole cell's rough r²SCAN force constants, by finite differences, in our DFT code, 4 runs (163 atoms): 157 to 223 s each on one H200."]}